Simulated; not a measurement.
{"formula": "Hf4NbGa3", "space_group": "I4/mcm", "property": "Bader charges", "method": {"name": "r²SCAN, with Bader's analysis of the density", "program": "our DFT code", "known_error": "In our tests on over 100 crystals, our DFT code's and VASP's mean charges of an element differed by 0.01 e in the median, and by about 0.3 e at most, in perchlorates, where our DFT code's match a calculation with all the electrons."}, "notes": ["A Bader charge is not an oxidation state: in a salt it's usually smaller, and in an alloy it also counts how the atoms share the space.", "Our own script averages the atoms' charges, and gives any maximum of the density on a bond between two like atoms of a non-metal or metalloid to those atoms.", "Electrons between the atoms, as in an electride, count as an atom's unless the density has a maximum there.", "The values leave out spin–orbit coupling."], "caution": "The crystal's structure or ground state is in some doubt; see the notes after the results.", "values": {"mean_charges_e": {"Hf": 1.08, "Nb": 0.29, "Ga": -1.53}, "mean_basin_volumes_Å3": {"Hf": 16.7, "Nb": 18.1, "Ga": 21.5}}, "structure": {"cell": {"a": 10.624, "c": 5.296}, "sites": [["Hf", "16k", 0.079, 0.2202, 0], ["Nb", "4b", 0, 0.5, 0.25], ["Ga", "4a", 0, 0, 0.25], ["Ga", "8h", 0.1611, 0.6611, 0]], "relaxed_in": "r²SCAN", "starting_structure": "a guess, made by putting other elements into another crystal's structure, and relaxing or resizing it with learned potentials"}, "ground_state": {"method": "r²SCAN", "program": "our DFT code", "energy_above_hull_meV_per_atom": 25, "magnetic_order": "ferrimagnetic", "kind_of_order_is_decided_in_this_method": false}, "notes_on_the_results": {"notes": ["The remaining notes are on the crystal's structure and ground state.", "The magnetic order is undecided, since the lowest states are too close to rank with confidence. DFT often gives a metal weak moments that the real one lacks, so this one's may not be real."]}, "run_times": {"this_property": ["Our DFT code, r²SCAN single point with Bader charges (16 atoms, 320 k-points, spin-polarised): 2.8 min on 16 vCPUs (Intel Xeon)."]}}